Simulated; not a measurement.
{"subject": "A substitution in water: the Si–O bond of Si(OSiH₃)₃–OH, attacked in water by OH⁻, with 3 further water molecules", "context": "The cluster is a free molecule that stands for one site of SiO₂, with no lattice to hold it. The etchant is met in TMAH, KOH and ammonia baths. Clusters and etchants are crossed systematically, so this needn't be a workable etch, and one step's rate isn't a film's etch rate.", "cluster_smiles": "[SiH3]O[Si:1](O[SiH3])(O[SiH3])[OH:2]", "etchant_smiles": "[OH-:3]", "numbered_atoms": "1 is the centre, 2 leaves it, and 3 or an atom like it attacks. Protons on N, O, S and halogens are free to move, so the names are of the starting forms.", "total_charge": -1, "method": {"search": "A learned potential (OrbMol-v2), with a correction for the solvent that we fitted to DFT, searched at random for the complexes, intermediates and saddles, with protons passing directly or by way of the other molecules. It kept only paths on which the named etchant breaks the named bond, though a water may bind the centre too, and which leave the cluster's other bonds whole. So an attack by another of the molecules, on another bond or on a capping group may be faster. Most of that search ran on a quicker network that we taught to copy the potential, which then refined the lowest. All structures are closed shells, so no path by way of radicals, or of the solid's own electrons and holes, was searched.", "structures_and_vibrations": "B3LYP-D4 in PySCF, in a C-PCM continuum of water with SMD's radii (but at least 2 Å for metals), then converged the lowest candidates, followed each saddle downhill to both its ends by relaxations in short steps, and gave the vibrations, by differences of its forces. Its basis is def2-SVP on H to F, and def2-TZVP on heavier atoms without the main groups' f functions, with diffuse functions on N, chalcogens and halogens. Every structure, vibration and energy here is from DFT or beyond. ", "energies": "Final energies are single points by PySCF, in the def2-TZVPD basis with density fitting, in SMD's continuum of water at 25 °C, with SMD18's radii for Br and I and at least 2 Å for each metal. Elements past Kr have def2's scalar-relativistic core potentials, and there is no other relativity, no spin–orbit coupling and no counterpoise correction. The second continuum is C-PCM, with 1.2 times the van der Waals radii (1.32 Å for H, and at least 2.4 Å for metals) and no surface tensions. The values in a vacuum are on the same structures. There most ions with two or more negative charges don't bind their last electrons, which only the basis holds in.", "charges_and_bond_orders": "Charges, Wiberg's bond orders (both in intrinsic atomic orbitals) and frontier levels are ωB97M-V's in SMD. Atoms are numbered by their lines in that point's own structure, and angles are in degrees.", "free_energies": "A free energy adds to each method's energy the zero-point and thermal terms of a rigid rotor and harmonic oscillator, with Grimme's free-rotor entropy for soft modes, at 1 mol/L. Each state is the lowest arrangement that was found for it, with no symmetry number or entropy of conformers, so values are for one bond. Changes of conformer and of hydrogen bonds, the moves of protons away from an intermediate's centre or within the reactants' and products' complexes, and a metal's uptake of water are all taken to be fast.", "barriers_and_rates": "The barrier is the largest rise in free energy along the path, from the separate reactants, their complex, or any intermediate that is reached before that rise's top. B3LYP-D4, with estimated thermal terms, judges which minima off the path are so reached. But where such a minimum seemed deep enough to raise the barrier, and its way in lay within about 30 kJ/mol of that top, ωB97M-V at 25 °C settles it for all methods. Every method's barrier is along the path that is lowest by ωB97M-V, which needn't be its own lowest. Rates are Eyring's, with no tunnelling or recrossing. The continuum is that of pure water at 25 °C at every temperature, which is a rough stand-in for a hot or concentrated bath, and its own entropy is counted in the energy. Bringing molecules together costs a gas's entropy here, so a barrier from the separate reactants probably grows too fast with temperature, by roughly 15 kJ/mol in 100 K, and these rates give no reliable activation energy."}, "known_errors": "These calculations missed their check against measurements, in every method. On 31 measured rates of molecules in water, ωB97M-V's barriers are 13 kJ/mol (17%) off on average, which is over a hundredfold in rate. It orders 49 of 53 clearly different pairs of molecules' rates rightly, but its differences are about as far off as the measured ones are large. Against 19 etch rates of Si, Ge and their compounds, each taken as one site's barrier, it's 27 kJ/mol (30%) off, and orders only 16 of 21 clear pairs rightly, so it doesn't predict selectivities. Its 22 activation energies are 30 kJ/mol (51%) too low on average. No molecule tested an oxidation, fluoride's attack on Si, or any bond of Si or Ge but Si–O, and nothing tested HfO₂, ZrO₂, a low-k film or any III–V compound but AlN. For Si–O bonds, ωB97M-V's barriers are 13 kJ/mol (19%) too high on average for four methylsiloxanes with H₃O⁺ and OH⁻, but 30 (30%) too low against six etch rates of silica. Water's own path also runs in such a bath, so a barrier above water's doesn't mean that this etchant slows the step. In our own tests, three new searches in place of the one, with an earlier and less thorough way of following them up, moved 102 barriers by 4 kJ/mol (6%) on average, 13 of them by over 10, and by at most 26. Converging and vibrating the structures again in a triple-zeta basis on every atom moved 21 smaller cases' barriers by 1.2 kJ/mol (1.4%) on average, and by at most 4. The forces leave out the grid's response. Adding it, on a finer grid, moved 34 structures' free energies by 0.3 kJ/mol on average (0.4% of a typical barrier), and by at most 3.", "separate_reactants": {"about": "The zero of every level is the cluster alone at 1 mol/L, and the etchant together with its waters at 1 mol/L, each in the continuum.", "cluster": {"centre": "Si2", "centre's_charge": 1.96, "centre's_neighbours": [{"atoms": "Si2–O1", "group": "OH, which leaves", "length_ang": 1.63, "bond_order": 0.76, "charge": -0.91, "hydrogen_bonds_accepted": 0}, {"atoms": "Si2–O3", "group": "O(Si)", "length_ang": 1.622, "bond_order": 0.72, "charge": -1.02, "hydrogen_bonds_accepted": 0, "angle_from_the_leaving_atom": 111}, {"atoms": "Si2–O5", "group": "O(Si)", "length_ang": 1.616, "bond_order": 0.73, "charge": -1.02, "hydrogen_bonds_accepted": 0, "angle_from_the_leaving_atom": 106}, {"atoms": "Si2–O7", "group": "O(Si)", "length_ang": 1.622, "bond_order": 0.72, "charge": -1.02, "hydrogen_bonds_accepted": 0, "angle_from_the_leaving_atom": 111}], "highest_filled_eV": -11.045, "lowest_empty_eV": 0.694}, "etchant_with_its_waters": {"molecules": "OH⁻ + 3 H₂O", "highest_filled_eV": -9.85}}, "mechanism": "associative: the centre takes a new group, and the bond breaks afterwards", "lowest_path_found": [{"point": "the reactants' complex", "molecules": "Si₄H₉O₄⁻ + 4 H₂O", "free_energy_at_25_C_kJ_per_mol": {"ωB97M-V": -23.1, "PBE0-D3(BJ)": -22.9, "r²SCAN-D4": -25.7, "LC-ωPBE-D3(BJ)": -18.7, "ωB97M-V in C-PCM": -21.8}, "energy_without_thermal_terms_by_ωB97M-V_kJ_per_mol": -94.0, "centre": "Si3", "centre's_charge": 1.88, "centre's_neighbours": [{"atoms": "Si3–O8", "group": "O, which leaves", "length_ang": 1.587, "bond_order": 0.92, "charge": -1.04, "hydrogen_bonds_accepted": 3}, {"atoms": "Si3–O2", "group": "O(Si)", "length_ang": 1.643, "bond_order": 0.69, "charge": -1.02, "hydrogen_bonds_accepted": 0, "angle_from_the_leaving_atom": 113}, {"atoms": "Si3–O4", "group": "O(Si)", "length_ang": 1.646, "bond_order": 0.69, "charge": -1.02, "hydrogen_bonds_accepted": 0, "angle_from_the_leaving_atom": 112}, {"atoms": "Si3–O6", "group": "O(Si)", "length_ang": 1.642, "bond_order": 0.69, "charge": -1.02, "hydrogen_bonds_accepted": 0, "angle_from_the_leaving_atom": 113}]}, {"point": "saddle 1", "what": "Between the two ends of its descents, Si3–O9 forms, H22 moves from O12 to O8 and H28 moves from O9 to O12.", "unstable_mode_per_cm": "202i", "that_mode_mostly_changes": ["O12–H28", "Si3–O9", "O9–H28"], "free_energy_at_25_C_kJ_per_mol": {"ωB97M-V": 48.3, "PBE0-D3(BJ)": 52.1, "r²SCAN-D4": 42.1, "LC-ωPBE-D3(BJ)": 54.6, "ωB97M-V in C-PCM": 41.1}, "energy_without_thermal_terms_by_ωB97M-V_kJ_per_mol": -33.3, "centre": "Si3", "centre's_charge": 1.87, "centre's_neighbours": [{"atoms": "Si3–O8", "group": "OH, which leaves", "length_ang": 1.64, "bond_order": 0.79, "charge": -0.94, "hydrogen_bonds_accepted": 0}, {"atoms": "Si3–O2", "group": "O(Si)", "length_ang": 1.703, "bond_order": 0.6, "charge": -1.03, "hydrogen_bonds_accepted": 0, "angle_from_the_leaving_atom": 96}, {"atoms": "Si3–O4", "group": "O(Si)", "length_ang": 1.653, "bond_order": 0.68, "charge": -1.01, "hydrogen_bonds_accepted": 0, "angle_from_the_leaving_atom": 120}, {"atoms": "Si3–O6", "group": "O(Si)", "length_ang": 1.669, "bond_order": 0.66, "charge": -1.01, "hydrogen_bonds_accepted": 1, "angle_from_the_leaving_atom": 120}, {"atoms": "Si3–O9", "group": "OH₂", "length_ang": 2.122, "bond_order": 0.29, "charge": -0.75, "hydrogen_bonds_accepted": 0, "angle_from_the_leaving_atom": 86}], "other_changing_bonds": [{"atoms": "O9–H28", "length_ang": 1.084, "bond_order": 0.56}, {"atoms": "O12–H22", "length_ang": 1.651, "bond_order": 0.14}, {"atoms": "O12–H28", "length_ang": 1.381, "bond_order": 0.29}], "other_imaginary_modes_counted_as_real_per_cm": ["15i"]}, {"point": "intermediate 1", "what": "an adduct", "molecules": "Si₄H₁₁O₅⁻ + 3 H₂O", "free_energy_at_25_C_kJ_per_mol": {"ωB97M-V": -4.6, "PBE0-D3(BJ)": 5.4, "r²SCAN-D4": -3.4, "LC-ωPBE-D3(BJ)": 3.9, "ωB97M-V in C-PCM": -7.7}, "energy_without_thermal_terms_by_ωB97M-V_kJ_per_mol": -98.1, "centre": "Si3", "centre's_charge": 1.84, "centre's_neighbours": [{"atoms": "Si3–O8", "group": "OH, which leaves", "length_ang": 1.698, "bond_order": 0.66, "charge": -0.88, "hydrogen_bonds_accepted": 1}, {"atoms": "Si3–O2", "group": "O(Si)", "length_ang": 1.746, "bond_order": 0.55, "charge": -1.03, "hydrogen_bonds_accepted": 0, "angle_from_the_leaving_atom": 90}, {"atoms": "Si3–O4", "group": "O(Si)", "length_ang": 1.793, "bond_order": 0.52, "charge": -1.02, "hydrogen_bonds_accepted": 1, "angle_from_the_leaving_atom": 89}, {"atoms": "Si3–O6", "group": "O(Si)", "length_ang": 1.68, "bond_order": 0.65, "charge": -1.01, "hydrogen_bonds_accepted": 0, "angle_from_the_leaving_atom": 120}, {"atoms": "Si3–O10", "group": "OH", "length_ang": 1.696, "bond_order": 0.66, "charge": -0.87, "hydrogen_bonds_accepted": 1, "angle_from_the_leaving_atom": 121}]}, {"point": "saddle 2", "what": "Between the two ends of its descents, Si3–O8 breaks, H23 moves from O9 to O8 and H24 moves from O10 to O9.", "unstable_mode_per_cm": "202i", "that_mode_mostly_changes": ["O9–H23", "Si3–O8", "O8–H23"], "free_energy_at_25_C_kJ_per_mol": {"ωB97M-V": 48.1, "PBE0-D3(BJ)": 51.6, "r²SCAN-D4": 41.5, "LC-ωPBE-D3(BJ)": 54.5, "ωB97M-V in C-PCM": 39.0}, "energy_without_thermal_terms_by_ωB97M-V_kJ_per_mol": -32.3, "centre": "Si3", "centre's_charge": 1.87, "centre's_neighbours": [{"atoms": "Si3–O8", "group": "OH₂, which leaves", "length_ang": 2.114, "bond_order": 0.29, "charge": -0.76, "hydrogen_bonds_accepted": 0}, {"atoms": "Si3–O2", "group": "O(Si)", "length_ang": 1.652, "bond_order": 0.69, "charge": -1.01, "hydrogen_bonds_accepted": 0, "angle_from_the_leaving_atom": 84}, {"atoms": "Si3–O4", "group": "O(Si)", "length_ang": 1.704, "bond_order": 0.6, "charge": -1.03, "hydrogen_bonds_accepted": 0, "angle_from_the_leaving_atom": 178}, {"atoms": "Si3–O6", "group": "O(Si)", "length_ang": 1.66, "bond_order": 0.68, "charge": -1.02, "hydrogen_bonds_accepted": 0, "angle_from_the_leaving_atom": 83}, {"atoms": "Si3–O10", "group": "OH", "length_ang": 1.648, "bond_order": 0.76, "charge": -0.91, "hydrogen_bonds_accepted": 1, "angle_from_the_leaving_atom": 86}], "other_changing_bonds": [{"atoms": "O8–H23", "length_ang": 1.085, "bond_order": 0.56}, {"atoms": "O9–H23", "length_ang": 1.379, "bond_order": 0.29}, {"atoms": "O9–H24", "length_ang": 1.637, "bond_order": 0.15}]}, {"point": "the products' complex", "molecules": "Si₄H₉O₄⁻ + 4 H₂O", "free_energy_at_25_C_kJ_per_mol": {"ωB97M-V": -24.4, "PBE0-D3(BJ)": -24.3, "r²SCAN-D4": -27.5, "LC-ωPBE-D3(BJ)": -20.5, "ωB97M-V in C-PCM": -24.0}, "energy_without_thermal_terms_by_ωB97M-V_kJ_per_mol": -92.7, "centre": "Si3", "centre's_charge": 1.88, "centre's_neighbours": [{"atoms": "Si3–O8", "group": "OH₂, which leaves", "length_ang": 3.693, "bond_order": 0, "charge": -0.82, "hydrogen_bonds_accepted": 1}, {"atoms": "Si3–O2", "group": "O(Si)", "length_ang": 1.644, "bond_order": 0.69, "charge": -1.02, "hydrogen_bonds_accepted": 0}, {"atoms": "Si3–O4", "group": "O(Si)", "length_ang": 1.645, "bond_order": 0.69, "charge": -1.02, "hydrogen_bonds_accepted": 0}, {"atoms": "Si3–O6", "group": "O(Si)", "length_ang": 1.641, "bond_order": 0.69, "charge": -1.02, "hydrogen_bonds_accepted": 0}, {"atoms": "Si3–O9", "group": "O", "length_ang": 1.586, "bond_order": 0.92, "charge": -1.04, "hydrogen_bonds_accepted": 3}]}], "barrier": {"at_25_C_kJ_per_mol": {"ωB97M-V": 71.4, "PBE0-D3(BJ)": 75.0, "r²SCAN-D4": 67.8, "LC-ωPBE-D3(BJ)": 73.2, "ωB97M-V in C-PCM": 62.9}, "range_over_the_methods_kJ_per_mol": 12.1, "that_range_as_percent_of_ωB97M-V's_barrier": 17, "by_ωB97M-V_it_runs": "from the reactants' complex to saddle 1", "its_parts_by_ωB97M-V_kJ_per_mol": {"energy_in_a_vacuum": 35.6, "the_continuum": 25.1, "zero_point_energy": -1.0, "thermal_enthalpy": -8.5, "minus_T_times_entropy": 20.3}, "the_same_rise_by_the_structures'_B3LYP-D4_kJ_per_mol": 82.1}, "rates": [{"celsius": 25, "barrier_by_ωB97M-V_kJ_per_mol": 71.4, "log10_of_the_rate_per_second_with_1_mol_per_L_of_etchant": {"ωB97M-V": 0.3, "PBE0-D3(BJ)": -0.3, "r²SCAN-D4": 0.9, "LC-ωPBE-D3(BJ)": 0.0, "ωB97M-V in C-PCM": 1.8}, "log10_of_the_dilute_rate_constant_from_the_separate_reactants_by_ωB97M-V_L_per_mol_s": 4.3}, {"celsius": 80, "barrier_by_ωB97M-V_kJ_per_mol": 74.0, "log10_of_the_rate_per_second_with_1_mol_per_L_of_etchant": {"ωB97M-V": 1.9, "PBE0-D3(BJ)": 1.4, "r²SCAN-D4": 2.5, "LC-ωPBE-D3(BJ)": 1.7, "ωB97M-V in C-PCM": 3.2}}], "other_saddles_or_held_points": {"about": "These are the structures' own B3LYP-D4 energies, with no thermal terms, above the reactants' complex. None is on the paths above.", "list": [{"between": ["intermediate 1", "an adduct"], "is_a_saddle": true, "energy_kJ_per_mol": 85.4, "changing_bonds_ang": ["O–H 1.28", "O–H 1.16", "O–H 1.50", "O–H 1.04"]}, {"between": ["the reactants' complex", "an adduct"], "is_a_saddle": true, "energy_kJ_per_mol": 89.6, "changing_bonds_ang": ["Si–O 2.29"]}]}, "starts_in_the_search": 8329, "series": ["Si–OH, with OH or OSiH₃ on the centre, in which what changes is the number of OSiH₃ groups on the centre", "Si(OSiH₃)₃–OH with each etchant"], "structures_ang": {"the separate cluster": ["O -2.136 1.673 -0.412", "Si -0.853 0.694 -0.181", "O -0.679 -0.334 -1.424", "Si -0.400 -1.881 -1.924", "O -1.164 -0.119 1.180", "Si -0.639 -0.753 2.608", "O 0.509 1.562 -0.025", "Si 2.131 1.660 -0.311", "H -2.162 2.243 -1.194", "H -0.120 -2.741 -0.749", "H 0.766 -1.879 -2.837", "H -1.598 -2.378 -2.639", "H -0.802 -2.225 2.562", "H 0.788 -0.408 2.813", "H -1.459 -0.191 3.706", "H 2.403 2.894 -1.083", "H 2.575 0.473 -1.080", "H 2.839 1.712 0.989"], "the reactants' complex": ["Si 1.787 -1.717 -1.969", "O 1.792 -1.240 -0.395", "Si 0.880 -0.395 0.679", "O 0.360 -1.482 1.800", "Si -1.025 -2.220 2.292", "O 1.931 0.595 1.462", "Si 2.000 2.067 2.192", "O -0.320 0.384 -0.007", "O -2.131 -0.941 -1.423", "O 0.243 2.157 -1.890", "O -1.333 0.614 -3.640", "O -1.913 1.788 1.617", "H 2.972 -2.581 -2.182", "H 0.555 -2.484 -2.275", "H 1.865 -0.541 -2.870", "H -2.065 -1.212 2.617", "H -1.540 -3.120 1.231", "H -0.712 -3.014 3.503", "H 3.423 2.369 2.468", "H 1.245 2.045 3.469", "H 1.431 3.114 1.309", "H -2.304 1.125 2.205", "H -1.449 -0.471 -0.857", "H 0.040 1.520 -1.141", "H -0.165 2.994 -1.627", "H -1.675 0.003 -2.950", "H -0.767 1.230 -3.123", "H -1.325 1.260 1.008", "H -1.799 -1.847 -1.505"], "saddle 1": ["Si -0.100 -2.045 -3.158", "O -0.295 -0.755 -2.175", "Si -0.116 -0.504 -0.501", "O 0.564 -1.977 -0.185", "Si 1.139 -2.810 1.112", "O 0.916 0.800 -0.644", "Si 1.778 1.305 -1.967", "O -1.704 -0.246 -0.183", "O 0.188 -0.178 1.574", "O 0.425 3.229 0.859", "O -1.898 3.121 2.385", "O -2.034 0.531 2.313", "H 1.308 -2.522 -3.185", "H -0.970 -3.183 -2.759", "H -0.474 -1.627 -4.533", "H 2.317 -2.153 1.726", "H 1.570 -4.129 0.583", "H 0.095 -3.045 2.138", "H 0.900 1.909 -2.996", "H 2.717 2.340 -1.471", "H 2.553 0.190 -2.559", "H -1.970 0.013 0.747", "H 0.865 0.491 1.753", "H 0.506 2.362 0.420", "H -0.413 3.182 1.376", "H -2.026 2.115 2.410", "H -2.658 3.462 1.891", "H -0.737 0.146 2.036", "H -2.443 -0.021 2.993"], "intermediate 1": ["Si 2.463 1.239 1.129", "O 0.916 0.754 1.225", "Si -0.134 -0.289 0.298", "O -1.217 -1.312 -0.699", "Si -1.969 -2.713 -0.328", "O -0.268 -1.388 1.562", "Si 0.317 -1.371 3.097", "O 1.085 -0.475 -0.869", "O -0.420 3.334 -0.863", "O -1.259 0.977 0.208", "O 0.777 1.646 -2.746", "O -1.502 -0.078 -3.191", "H 2.775 2.036 2.347", "H 3.427 0.106 1.077", "H 2.718 2.106 -0.054", "H -1.024 -3.819 -0.021", "H -2.758 -3.120 -1.523", "H -2.919 -2.582 0.809", "H -0.154 -2.623 3.741", "H 1.800 -1.360 3.139", "H -0.200 -0.222 3.881", "H 0.848 -1.135 -1.538", "H 0.228 3.748 -0.273", "H -0.721 2.521 -0.385", "H -2.054 0.719 -0.281", "H 0.402 2.345 -2.162", "H 1.057 0.954 -2.111", "H -1.451 -0.563 -2.336", "H -0.764 0.565 -3.136"], "saddle 2": ["Si 2.635 -0.079 -2.193", "O 2.044 0.114 -0.670", "Si 0.588 0.045 0.108", "O 1.189 0.463 1.647", "Si 2.661 0.855 2.233", "O 0.020 -1.452 0.547", "Si 0.040 -2.238 1.997", "O -0.156 -0.533 -1.784", "O -2.036 1.003 -2.075", "O -0.458 1.313 -0.004", "O -2.743 0.997 1.663", "O -4.211 0.570 -0.690", "H 4.089 0.208 -2.102", "H 2.032 0.876 -3.152", "H 2.467 -1.467 -2.686", "H 2.520 1.103 3.690", "H 3.649 -0.238 2.041", "H 3.202 2.087 1.599", "H 1.425 -2.454 2.482", "H -0.735 -1.509 3.029", "H -0.595 -3.559 1.766", "H -3.412 0.731 -1.289", "H -1.013 0.079 -2.044", "H -1.074 1.348 -0.798", "H -4.461 -0.353 -0.843", "H -0.453 -1.454 -1.751", "H -3.336 0.809 0.899", "H -1.879 1.156 1.230", "H -2.001 1.582 -2.850"], "the products' complex": ["Si 0.255 -2.109 -2.219", "O 0.805 -1.838 -0.693", "Si 0.658 -0.774 0.552", "O -0.022 -1.613 1.793", "Si -1.442 -1.764 2.607", "O 2.193 -0.441 1.026", "Si 3.180 0.783 1.502", "O 0.571 1.937 -1.954", "O -0.174 0.519 0.160", "O -0.295 2.470 1.975", "O -1.933 1.320 -3.089", "O -2.709 0.273 -0.585", "H 0.757 -1.066 -3.146", "H -1.228 -2.112 -2.246", "H 0.758 -3.434 -2.651", "H -1.203 -2.638 3.779", "H -2.475 -2.378 1.737", "H -1.924 -0.438 3.067", "H 4.582 0.334 1.327", "H 2.945 1.109 2.930", "H 2.942 1.995 0.680", "H -2.883 -0.678 -0.648", "H 0.336 1.396 -1.142", "H 0.360 3.122 1.688", "H -0.249 1.748 1.286", "H 1.288 1.445 -2.380", "H -1.026 1.574 -2.808", "H -2.310 0.920 -2.274", "H -1.758 0.339 -0.272"]}, "run_times": ["search by a learned potential (OrbMol-v2) plus a model of solvation (29 atoms): 650 s on 32 vCPUs (AMD EPYC).", "convergence of saddles, with the descents to their ends, by B3LYP-D4 in C-PCM water, in PySCF, 4 runs (29 atoms): 798 to 1,048 s each on 16 vCPUs (AMD EPYC, Intel Xeon).", "relaxation of the lowest candidates by B3LYP-D4 in C-PCM water, in PySCF, 3 runs (29 atoms): 503 to 582 s each on 16 vCPUs (AMD EPYC, Intel Xeon).", "vibrations by B3LYP-D4 in C-PCM water, in PySCF, 5 runs (29 atoms): 551 to 916 s each on 32 vCPUs (AMD EPYC, Intel Xeon).", "def2-TZVPD single points in PySCF, in four functionals in SMD water, and in ωB97M-V also in C-PCM and a vacuum, 7 runs (29 atoms): 601 to 822 s each on 8 vCPUs (AMD EPYC).", "search by a learned potential (OrbMol-v2) plus a model of solvation, 2 runs (11 to 18 atoms): 213 to 298 s each on 16 vCPUs (AMD EPYC).", "relaxation of the lowest candidates by B3LYP-D4 in C-PCM water, in PySCF (18 atoms): 395 s on 8 vCPUs (AMD EPYC).", "vibrations by B3LYP-D4 in C-PCM water, in PySCF (18 atoms): 315 s on 16 vCPUs (AMD EPYC).", "relaxation of the lowest candidates by B3LYP-D4 in C-PCM water, in PySCF, 2 runs (3 to 11 atoms): 17 to 108 s each on 4 vCPUs (AMD EPYC).", "vibrations by B3LYP-D4 in C-PCM water, in PySCF, 2 runs (3 to 11 atoms): 7 to 101 s each on 4 vCPUs (AMD EPYC).", "search by a learned potential (OrbMol-v2) plus a model of solvation (3 atoms): 10 s on 4 vCPUs (AMD EPYC).", "def2-TZVPD single points in PySCF, in four functionals in SMD water, and in ωB97M-V also in C-PCM and a vacuum, 3 runs (3 to 18 atoms): 18 to 286 s each on 4 vCPUs (AMD EPYC)."]}